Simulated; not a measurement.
{"property": "how strain changes a point defect's energies", "host": "germanium", "formula": "Ge", "defect": "As on a site of Ge paired with S on a site of Ge", "symbol": "As_Ge–S_Ge", "method": "Plane-wave PAW DFT, in a supercell of 256 sites with one k-point away from Γ, Gaussian smearing of 0.01 eV and no symmetry, at 0 K and without vibrations, dispersion or spin–orbit coupling. Each charge starts from its own lowest site, structure and spin, which a search of many sites, rebonded shapes and random moves had found in r²SCAN and HSE06, without strain and with an older build. HSE06 relaxed the atoms to 0.005 eV/Å without strain, and to 0.01 at each strain of the series. DD-r²SCAN and r²SCAN each moved the atoms again, without strain. Each method has its own lattice and elastic constants, and its cutoff's middle is 390 eV in HSE06, 450 eV in DD-r²SCAN and 450 eV in r²SCAN. DD-r²SCAN is a dielectric-dependent global hybrid on r²SCAN, whose 5.8% of exact exchange is the inverse of r²SCAN's optical permittivity. Each relaxed cell was searched for lower electronic states. A strained one starts from the unstrained structure and magnetic order, so another form may come lower under strain. Dipoles come from the stress less the perfect supercell's, averaged over the defect's own symmetry. Charged formation energies have Kumagai and Oba's correction, with r²SCAN's static permittivity and its slope in the strain. Their dipoles take the band edge's own slope, in place of the program's estimated offset.", "known_error": "Against measurements, and as a share of their mean size, HSE06 missed the volumes of 12 dopants in Si, Ge, GaAs and diamond by 20% on average, the pressure shifts of 16 levels in Si, Ge, GaAs and InP by 19%, and the traceless dipoles of 6 defects in Si and diamond by 26%, with every clear sign right. Most of those levels' shifts are largely the band's own. No other host was checked, and so no oxide or nitride.", "definitions": "Strain and stress are positive in tension. The conventional cell's a lies along x and its b in the plane of x and y, and tensors are listed as xx, yy, zz, yz, xz and xy. The elastic dipole is minus the formation energy's slope in the strain, with the atoms' chemical potentials fixed. The relaxation volume is that energy's slope in the pressure, where 1 Å³ is 6.24 meV/GPa. It's the crystal's change of volume at a fixed number of sites. An atom's listed neighbours are only its nearest, and may leave out bonds that are over about a tenth longer. A charged defect's values depend on where its electrons go, and have the Fermi level tied to the valence band's top unless they name the conduction band. Where a strain splits either edge, dipoles and slopes take its mean, while the series takes the highest valence state and the lowest conduction one. Germanium's gap and conduction edge are taken at L, as in the real crystal, though a method can put Γ lower. Under biaxial strain the crystal is a film on the named plane with a free face, and under uniaxial stress a bar along the named direction with free sides, both by linear elasticity. Slopes are for the printed orientation under each equivalent plane or direction. The series takes at each sign the one that lowers the energy most, as if the defect could turn.", "notes": ["In this host relaxation volumes, and the slopes that follow from them, depend on the supercell's size. In r²SCAN a larger supercell changed 9 of 13 tested states' relaxation volumes in this host by 12 to 36%."], "host_crystal": {"space_group": "Fd-3m", "a_b_c_Å": {"HSE06": [5.686, 5.686, 5.686], "DD-r²SCAN": [5.667, 5.667, 5.667], "r²SCAN": [5.676, 5.676, 5.676]}, "volume_per_atom_Å3": {"HSE06": 22.98, "DD-r²SCAN": 22.75, "r²SCAN": 22.86}, "bulk_modulus_GPa": {"HSE06": 72, "DD-r²SCAN": 74, "r²SCAN": 72}, "elastic_constants_in_HSE06_GPa": {"C11": 128, "C12": 44, "C44": 68}, "band_gap_eV": {"HSE06": 0.74, "DD-r²SCAN": 0.67, "r²SCAN": 0.43}, "gap_under_pressure_meV_per_GPa": {"HSE06": 50.6, "DD-r²SCAN": 48.3, "r²SCAN": 46.5}, "dipole_to_add_per_unit_charge_for_the_conduction_band_in_HSE06_eV": [3.7, 3.7, 3.7, 0.0, 0.0, 0.0]}, "states": [{"charge": 1, "net_spin_μB": 0, "structure_in_HSE06": {"point_group_within_0.04_Å": "3m", "in_words": "One S has 3 Ge at 2.38 Å, and lies 0.83 Å from a site of Ge, which in the perfect crystal has 4 neighbours at a mean 2.46 Å. One As has 3 Ge at 2.46 Å, and lies on a site of Ge, which in the perfect crystal has 4 neighbours at a mean 2.46 Å.", "nearest_atoms_Å": ["S 0.94 0.94 0.94", "As -0.94 -0.94 -0.94", "Ge 1.98 1.98 -0.94", "Ge 1.98 -0.94 1.98", "Ge -0.94 1.98 1.98", "Ge -2.42 -2.42 0.35", "Ge 0.35 -2.42 -2.42", "Ge -2.42 0.35 -2.42"]}, "Bader_charges_and_volumes_in_HSE06": "S -0.89 e and 25.9 Å³; As -0.38 e and 29.0 Å³", "elastic_dipole_eV": {"HSE06": [1.9, 1.9, 1.9, 5.0, 5.0, 5.0], "DD-r²SCAN": [2.3, 2.3, 2.3, 4.9, 4.9, 4.9], "r²SCAN": [2.3, 2.3, 2.3, 4.7, 4.7, 4.7]}, "relaxation_volume_Å3": {"HSE06": 4.3, "DD-r²SCAN": 5.0, "r²SCAN": 5.2}, "relaxation_volume_with_the_Fermi_level_at_the_conduction_band_Å3": {"HSE06": 12.4, "DD-r²SCAN": 12.7, "r²SCAN": 12.7}, "slopes_of_the_formation_energy": {"meV_per_%_of_biaxial_strain": {"(0 0 1), (0 1 0), (1 0 0)": {"HSE06": -25, "DD-r²SCAN": -30, "r²SCAN": -31}}, "meV_per_%_of_strain_under_uniaxial_stress": {"[1 1 0], [0 1 1], [1 0 1]": {"HSE06": -63, "DD-r²SCAN": -65, "r²SCAN": -63}, "[1 -1 0], [1 0 -1], [0 1 -1]": {"HSE06": 38, "DD-r²SCAN": 36, "r²SCAN": 33}}}}], "agreement_of_the_methods": "Each of the defect's volumes and slopes has 3 methods. Of the 5 that aren't close to zero, they agree on every sign, and their range is a median 13% of the largest size.", "series_in_HSE06": {"hydrostatic_pressure": {"volume_change_%": [-1.5, 0.0, 1.5], "pressure_GPa": [1.13, 0.0, -1.04], "band_gap_eV": [0.796, 0.74, 0.686], "charge_+1": {"change_in_formation_energy_meV": [27, 0, -30], "the_same_at_the_conduction_band_meV": [83, 0, -84], "mean_distance_from_S_to_its_3_nearest_Ge_Å": [2.371, 2.382, 2.393], "mean_distance_from_As_to_its_3_nearest_Ge_Å": [2.451, 2.459, 2.468]}}, "biaxial_strain_on_(0 0 1)_unless_another_is_named": {"strain_%": [-2.0, -1.0, 0.0, 1.0, 2.0], "stress_GPa": [-3.05, -1.47, 0.0, 1.36, 2.62], "volume_change_per_unit_strain": 1.3, "band_gap_eV": [0.715, 0.735, 0.74, 0.598, 0.45], "rise_of_the_valence_top_beyond_its_mean_slope_meV": [101, 48, 0, 91, 179], "what_spin–orbit_coupling_would_add_to_that_rise_meV": [1, 0, 0, -35, -54], "charge_+1": {"change_in_formation_energy_meV": [120, 66, 0, 59, 102], "the_same_at_the_conduction_band_meV": [94, 60, 0, -83, -189], "mean_distance_from_S_to_its_3_nearest_Ge_Å": [2.364, 2.373, 2.382, 2.391, 2.402], "mean_distance_from_As_to_its_3_nearest_Ge_Å": [2.444, 2.451, 2.459, 2.467, 2.475]}}, "uniaxial_stress_along_[1 1 0]_unless_another_is_named": {"strain_%": [-1.0, 0.0, 1.0], "stress_GPa": [-1.42, 0.0, 1.35], "volume_change_per_unit_strain": 0.64, "band_gap_eV": [0.639, 0.74, 0.616], "rise_of_the_valence_top_beyond_its_mean_slope_meV": [68, 0, 44], "what_spin–orbit_coupling_would_add_to_that_rise_meV": [-27, 0, -12], "charge_+1": {"direction": ["[1 -1 0]", null, "[1 1 0]"], "change_in_formation_energy_meV": [26, 0, -24], "the_same_at_the_conduction_band_meV": [-75, 0, -149], "mean_distance_from_S_to_its_3_nearest_Ge_Å": [2.374, 2.382, 2.383], "mean_distance_from_As_to_its_3_nearest_Ge_Å": [2.453, 2.459, 2.459]}}}, "run_times": ["HSE06 relaxation and search for lower states of the perfect supercell, in the DFT code (256 atoms): 84 s on one H200.", "HSE06 relaxation and search for lower states, in the DFT code (256 atoms): 100 s on one H100.", "HSE06 relaxations and searches for lower states under strain of the perfect supercell, in the DFT code, 4 runs (256 atoms): 146 to 266 s each on one H200.", "HSE06 relaxations and searches for lower states under strain, in the DFT code (256 atoms): 670 s on one H100.", "DD-r²SCAN relaxation and search for lower states of the perfect supercell, in the DFT code (256 atoms): 108 s on one H200.", "DD-r²SCAN relaxation and search for lower states, in the DFT code (256 atoms): 110 s on one H100.", "r²SCAN relaxation and search for lower states of the perfect supercell, in the DFT code (256 atoms): 252 s on 32 vCPUs (AMD EPYC).", "r²SCAN relaxation and search for lower states, in the DFT code (256 atoms): 515 s on 32 vCPUs (AMD EPYC 9755)."]}